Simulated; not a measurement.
{"formula": "YAuAs2", "space_group": "Cmce", "property": "Bader charges", "method": {"name": "r²SCAN, with Bader's analysis of the density", "program": "our DFT code", "known_error": "In our tests on over 100 crystals, our DFT code's and VASP's mean charges of an element differed by 0.01 e in the median, and by about 0.3 e at most, in perchlorates, where our DFT code's match a calculation with all the electrons."}, "notes": ["Sites are numbered by element in the order of the structure's list, and are given only where an element's atoms differ by 0.05 e or more.", "A Bader charge is not an oxidation state: in a salt it's usually smaller, and in an alloy it also counts how the atoms share the space.", "Our own script averages the atoms' charges, and gives any maximum of the density on a bond between two like atoms of a non-metal or metalloid to those atoms.", "Electrons between the atoms, as in an electride, count as an atom's unless the density has a maximum there.", "The values leave out spin–orbit coupling."], "values": {"mean_charges_e": {"Y": 1.79, "Au": -0.29, "As": -0.75}, "charges_of_unlike_sites_e": {"As1": -0.63, "As2": -0.87}, "mean_basin_volumes_Å3": {"Y": 15.1, "Au": 19.8, "As": 23.7}}, "structure": {"cell": {"a": 5.647, "b": 5.657, "c": 20.595}, "sites": [["Y", "8f", 0, 0.2381, 0.1155], ["Au", "8e", 0.25, 0.4576, 0.25], ["As", "8d", 0.2754, 0, 0], ["As", "8f", 0, 0.24, 0.3454]], "relaxed_in": "r²SCAN", "starting_structure": "a guess, made by putting other elements into another crystal's structure, and relaxing or resizing it with learned potentials"}, "ground_state": {"method": "r²SCAN", "program": "our DFT code", "energy_above_hull_meV_per_atom": 101, "magnetic_order": "none"}, "run_times": {"this_property": ["Our DFT code, r²SCAN single point with Bader charges (16 atoms, 324 k-points): 30 s on 16 vCPUs (Intel Xeon)."]}}